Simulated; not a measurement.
{"series": "Core-level shifts of the host's atoms around a guest on a site of Si next to B on a site of Si in 4H-SiC", "what_changes": "the guest and the charge, and with them at times the shape or the kind of site", "about": "These values are gathered from the members' own records, and the series may have further members that aren't given here. A pair of members is compared in the methods that have both. The methods disagree on it if two put it in opposite orders, each by more than any stated margin, and it's otherwise too close to tell if one is within that margin. Signs are counted likewise. A percentage is null where the mean size is within the margin. Agreement between methods doesn't show that they're right.", "quantities": [{"quantity": "the C 1s shift of any C that is bonded to H, or else of the defect's own C, or else of the one whose bonds it changes most, or if our count of bonds finds none, of the one within 5.5 Å that has the largest initial-state shift, against its own site in the perfect crystal (or, if it's on none, the mean of the sites), in eV", "methods_and_checks": ["Each is a ΔSCF shift in VASP, with a whole core hole, on r²SCAN's structure in a cell of 160 sites, and is positive for a higher binding energy. A small v is a vacancy. This method missed its lab check: r²SCAN's shifts of hosts' atoms were a mean 56% off those measured for the same bonds at surfaces, at interfaces and in films, mostly too large at charged defects and too small at neutral ones, and its shifts of guests were 89% off. That of Si–H in silicon had the wrong sign, and no metal's line was checked."], "members": [{"member": "Al_Si–B_Si(0)", "note": "The C is on or near a site of its own, 1.6 Å from the nearest part of the defect, and has 1 B at 1.60 Å, 2 Si at 1.88 Å and 1 Al at 2.05 Å. The site of Si that holds Al is of kind 1 of 2, which has 4 C at 1.88 to 1.89 Å in the perfect crystal. The site of Si that holds B is of kind 2 of 2, which has 4 C at 1.89 to 1.90 Å in the perfect crystal. Another C's initial-state shift in r²SCAN is the other way, +1.10 eV against this one's -0.05. With the hole the far atoms feel only part of the charge that they do of a hole in the perfect crystal (56% in r²SCAN and 53% in PBEsol). So some charge may have fallen towards that hole, or another final state may lie close by, and this shift is less sure.", "r²SCAN": -0.48, "HSE06": -0.4, "PBEsol": -0.47}, {"member": "As_Si–B_Si(0)", "note": "The C is on or near a site of its own, 1.8 Å from the nearest part of the defect, and has 1 B at 1.77 Å, 2 Si at 1.90 to 1.91 Å and 1 As at 1.93 Å. The site of Si that holds As is of kind 1 of 2, which has 4 C at 1.88 to 1.89 Å in the perfect crystal. The site of Si that holds B is of kind 2 of 2, which has 4 C at 1.89 to 1.90 Å in the perfect crystal.", "r²SCAN": 0.56, "HSE06": 0.59, "PBEsol": 0.55}], "agreement": {"margin": 0.1, "all methods": {"on_each_member's_sign": {"agree": 2, "disagree": 0}, "on_each_pair's_order": {"agree": 1, "disagree": 0}}, "HSE06 against r²SCAN": {"on_each_member's_sign": {"agree": 2, "disagree": 0}, "on_each_pair's_order": {"agree": 1, "disagree": 0}, "mean_difference": 0.055, "mean_absolute_difference_as_percent_of_the_mean_size": 10.6, "mean_absolute_difference_in_changes_between_members_as_percent_of_their_mean_size": 4.8}, "PBEsol against r²SCAN": {"on_each_member's_sign": {"agree": 2, "disagree": 0}, "on_each_pair's_order": {"agree": 1, "disagree": 0}, "mean_difference": 0.0, "mean_absolute_difference_as_percent_of_the_mean_size": 1.9, "mean_absolute_difference_in_changes_between_members_as_percent_of_their_mean_size": 1.9}}}]}